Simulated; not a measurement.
{"film": "amorphous In₂O₃", "defect": "an added N₂ molecule", "series": "N₂ molecules in amorphous In₂O₃, from site to site", "method": "Plane-wave PAW DFT in our DFT code, at the one k-point (¼, ¼, ¼) and at the film's own fixed lattice. r²SCAN found the structures, with the middle of a smooth cutoff at 330 eV in the searches and then at 540 eV. HSE06, DD-PBE0 and HISS are single points at those structures, at 510 eV. DD-PBE0 has 1/ε∞ = 0.243 of exact exchange, by the film's calculated ε∞, and HISS is a double range-separated hybrid. An even number of electrons was relaxed without spin, and then tested for a lower magnetic state in r²SCAN, but not in the hybrids. \"HSE06, relaxed\" is no single point, but has each structure converged again in HSE06. At each charge DFT relaxed starting structures about the site. Where a first round of those gave a form of the wanted sort, with an even number of electrons, a learned potential proposed more. The lowest form of that sort was taken, which needn't be the lowest in the cell. Where hops were searched, it then settled, step by step, into any lower minimum that it reaches with its charge kept, either over less than 0.2 eV or, if that minimum is no hop away, by a way no higher than its lowest hop. The film wasn't annealed about it. Only whole, neutral N₂ was searched. The first starts lay within about 3.5 Å of the chosen O, and were followed wherever they relaxed to. No dispersion correction was added, which would lower a molecule's energy in the film. Its turning and rattling are treated as harmonic vibrations, which is crude in a wide void. A hop moves the defect by over 1.5 Å, or changes which anions are bonded to each other. It keeps its charge all the way, and in r²SCAN has a barrier back of at least 0.15 eV. Ways on which the charge leaves for a band weren't aimed at, and don't count. A hop may only cross the void that it's in, and leaving that can take several times as much, so the lowest doesn't show how mobile it is. It starts beside its cell's widest void, so the barriers to leaving that are probably higher than those between narrower places. A hop's barrier is r²SCAN's highest saddle over the start, with no zero-point energy or correction for images. Where it has several, those within 0.1 eV of that one were tested too, and some lower ones, as where its prefactor is large. Its rate adds the waiting time over any of them that lengthens the wait by a quarter or more in some method. An untested one may still be the slowest. A rate is along that one way, and counts no time in any minimum but the start. A hop's end may fall further. A single hop may be undone, so these aren't the activation energies of diffusion. Climbing-image nudged elastic bands (NEBs) ran towards the likeliest neighbouring minima. A saddle was sought at each hump, and any that converged was relaxed down both sides, until saddles, or NEBs with no hump, joined the two ends, or a few rounds had run. The lowest hops found are given, with each sort of end in turn. Rates are from harmonic transition-state theory with quantum modes and no thermal expansion, times Skodje and Truhlar's tunnelling factor for a parabolic barrier. A prefactor is one saddle's rate divided by exp(−barrier/kT), so it includes the zero-point energy, which the barrier leaves out. Every method's rate has r²SCAN's prefactor, in which any other mode within 15 cm⁻¹ of zero counts as 15. The modes are the whole cell's, at the lower cutoff. Structures and charges are r²SCAN's. A way that was still unjoined after a few rounds of NEBs was dropped, unless those put it under every joined hop, in which case more were run. In, Ga and Zn count as bonded to O, F or N within 2.65, 2.35 and 2.5 Å, and to Cl within 0.35 more. Two anions are bonded within 2.1 Å, or 2.3 with Cl. A metal's count of O leaves out an added O₂. Its bond to O is broken or made if it passes that length by 0.15 Å on both sides.", "film's_making": "The film is modelled by 7 cubic, periodic and stoichiometric cells of 180 atoms, with no surface and no hydrogen of their own. A learned potential cooled each from a melt, at 30 K/ps from 1,900 to 700 K, at no pressure. Most compositions were cooled more slowly, but those like this one then tend to crystallise. 5 more of this film's cells were dropped for beginning to crystallise. r²SCAN relaxed the cells to zero pressure, though a cube keeps a shear stress of about 1 GPa, and aged them: it put a vacancy (neutral, and +2) or a proton at each O, or a hydride beside each metal atom, relaxed, undid that and relaxed again, and kept any form that was over 0.04 eV lower with no O–O or metal–metal bond. A wider search can still find lower ones. A sputtered or ALD film isn't made so, and its structure may differ.", "known_errors": "At 14 sites of seven such defects in two compositions, r²SCAN's search was repeated with about twice the starts and paths. Two, of F and Cl in an O's place, found lower starts and hadn't ended. Of the others' 14 lowest barriers, eight stayed within 0.05 eV, and six fell, by 3 to 23%, so a lower hop is often missed. Converged again in cells four times as large, in r²SCAN at the lower cutoff, 13 barriers moved by 0.06 eV (root mean square; 4% of their mean), and one of them by about 20%. Another, which moves 26 atoms, didn't converge there. At the same structures, 94 r²SCAN barriers, none of them O₂'s, differed in VASP by 0.05 eV (root mean square; 4% of their mean), and the oxide ion's by 9%. Against the RPA at the same structures, 131 barriers of F, Cl, N₂ and the oxide ion differed by 8% in r²SCAN, 4% in HSE06, 5% in DD-PBE0 and 14% in HISS (root mean squares, over their mean of 1.3 eV). These defects' prefactors weren't tested, and nor was the harmonic approximation.", "lab_check": "We know of no measured barrier or rate that is surely this defect's, so these values are unchecked.", "cell": {"atoms": "In72 O108", "side_Å": 13.46, "film's_density_g/cm³": 6.77}, "site": "cell 3, site 151, an O that was chosen beside its cell's widest void", "charges": [{"charge": "0", "start": {"it_is": "an N₂ molecule", "bonds": ["N–N at 1.098 Å"], "its_anions": [{"atom": "N", "its_metals_(and_how_many_O_each_has)": "In at 2.60 Å (5 O)", "Bader_charge_e": -0.12}, {"atom": "N", "its_metals_(and_how_many_O_each_has)": "none", "Bader_charge_e": 0.0}]}, "search": "12 relaxations at neighbouring places, 16 NEBs and 6 saddles, some of which may be the same", "hops": [{"hop": "N₂ moves to another place", "its_move_Å": 7.53, "saddles_on_the_way": 1, "film's_change": {"furthest_move": "N by 7.92 Å", "move_over_0.5_Å": "2 N, 3 O and 3 In", "bonds_broken": "5 In–O", "bonds_made": "4 In–O"}, "saddle": {"its_unstable_mode_moves_most": "O", "bonds": ["N–N at 1.101 Å"], "its_anions": [{"atom": "N", "its_metals_(and_how_many_O_each_has)": "none", "Bader_charge_e": -0.15}, {"atom": "N", "its_metals_(and_how_many_O_each_has)": "none", "Bader_charge_e": -0.02}], "moving_O's_metals": "In at 2.02 Å (4 O), In at 2.03 Å (5 O)", "atoms_within_3.5_Å_of_the_moving_O_xyz": "O 0.00 0.00 0.00; In 0.52 -1.08 -1.63; In 1.02 1.28 1.20; N 0.59 1.67 -2.14; O -2.35 -1.37 0.83; O -0.68 1.28 2.65; In -0.85 -2.62 1.45; O 1.69 -2.62 -0.60; In -1.40 2.81 -0.52; O 2.20 -0.20 2.36; O 0.10 3.19 0.88; O 2.64 2.01 0.14; O 2.32 -0.49 -2.38; In -2.59 0.19 2.16; O -0.92 -2.39 -2.24; O -2.94 1.71 0.53", "imaginary_wavenumber_cm⁻¹": 100}, "end": {"it_is": "an N₂ molecule", "bonds": ["N–N at 1.100 Å"], "its_anions": [{"atom": "N", "its_metals_(and_how_many_O_each_has)": "none", "Bader_charge_e": -0.01}, {"atom": "N", "its_metals_(and_how_many_O_each_has)": "In at 2.47 Å (5 O)", "Bader_charge_e": -0.14}]}, "end_over_the_start_eV": {"r²SCAN": 0.69, "HSE06": 0.55, "DD-PBE0": 0.56, "HISS": 0.36, "HSE06, relaxed": 0.52}, "barrier_eV": {"r²SCAN": 1.98, "HSE06": 1.93, "DD-PBE0": 1.93, "HISS": 1.91, "HSE06, relaxed": 1.91}, "barrier's_range_across_methods": {"eV": 0.07, "percent_of_their_mean": 4}, "zero-point_change_eV": 0.02, "rates": {"100 °C": {"prefactor_THz": 38.0, "log10_of_the_rate_per_second": {"r²SCAN": -13.1, "HSE06": -12.5, "DD-PBE0": -12.5, "HISS": -12.2, "HSE06, relaxed": -12.2}, "range_in_decades": 1.0}, "250 °C": {"prefactor_THz": 48.0, "log10_of_the_rate_per_second": {"r²SCAN": -5.4, "HSE06": -4.9, "DD-PBE0": -4.9, "HISS": -4.7, "HSE06, relaxed": -4.7}, "range_in_decades": 0.7}, "400 °C": {"prefactor_THz": 52.0, "log10_of_the_rate_per_second": {"r²SCAN": -1.1, "HSE06": -0.7, "DD-PBE0": -0.7, "HISS": -0.6, "HSE06, relaxed": -0.5}, "range_in_decades": 0.6}}}]}], "note_on_the_runs": "A run of rough relaxations has up to four, with the time of all and the steps of the longest.", "run_times": ["rough r²SCAN relaxations of a search, in our DFT code, 3 runs (182 atoms): 2,252 to 2,291 s each on 4 vCPUs (Intel Xeon).", "rough r²SCAN bands, with their saddles and descents, in our DFT code, 16 runs (182 atoms): 365 to 4,501 s each on 4 vCPUs (AMD EPYC, AMD EPYC 9755, Intel Xeon).", "r²SCAN saddle search and single point, in our DFT code (182 atoms): 1,379 s on 8 vCPUs (Intel Xeon).", "single points in HSE06, DD-PBE0, HISS, with the search for lower states, in our DFT code, 2 runs (182 atoms): 40 to 43 s each on one H100.", "HSE06 saddle search and single point, in our DFT code (182 atoms): 37 s on one H100.", "r²SCAN relaxation and single point, in our DFT code (182 atoms): 1,219 s on 8 vCPUs (Intel Xeon).", "HSE06 relaxation and single point, in our DFT code (182 atoms): 25 s on one H100.", "the whole cell's rough r²SCAN force constants, by finite differences, in our DFT code, 2 runs (182 atoms): 234 to 240 s each on one H100."]}